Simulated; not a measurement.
{"film": "amorphous Ga–Zn oxide (Ga:Zn = 2:1)", "defect": "one added F", "series": "Added F atoms in amorphous Ga–Zn oxide (Ga:Zn = 2:1), from site to site", "method": "Plane-wave PAW DFT in our DFT code, at the one k-point (¼, ¼, ¼) and at the film's own fixed lattice. r²SCAN found the structures, with the middle of a smooth cutoff at 330 eV in the searches and then at 540 eV. HSE06, DD-PBE0 and HISS are single points at those structures, at 510 eV. DD-PBE0 has 1/ε∞ = 0.313 of exact exchange, by the film's calculated ε∞, and HISS is a double range-separated hybrid. An even number of electrons was relaxed without spin, and then tested for a lower magnetic state in r²SCAN, but not in the hybrids. \"HSE06, relaxed\" is no single point, but has each structure converged again in HSE06. At each charge DFT relaxed starting structures about the site. Where a first round of those gave a form of the wanted sort, with an even number of electrons, a learned potential proposed more. The lowest form of that sort was taken, which needn't be the lowest in the cell. Where hops were searched, it then settled, step by step, into any lower minimum that it reaches with its charge kept, either over less than 0.2 eV or, if that minimum is no hop away, by a way no higher than its lowest hop. The film wasn't annealed about it. Only the ion F⁻ was searched, between the film's atoms or in the place of an O that it pushes out. The first starts lay within about 3.5 Å of the chosen O, and were followed wherever they relaxed to. A hop moves the defect by over 1.5 Å, or changes which anions are bonded to each other. It keeps its charge all the way, and in r²SCAN has a barrier back of at least 0.15 eV. Ways on which the charge leaves for a band weren't aimed at, and don't count. A move of under 2.5 Å counts only if the ion both loses a metal and gains one. Changing places with an O was hardly searched. A hop may only cross the void that it's in, and leaving that can take several times as much, so the lowest doesn't show how mobile it is. A hop's barrier is r²SCAN's highest saddle over the start, with no zero-point energy or correction for images. Where it has several, those within 0.1 eV of that one were tested too, and some lower ones, as where its prefactor is large. Its rate adds the waiting time over any of them that lengthens the wait by a quarter or more in some method. An untested one may still be the slowest. A rate is along that one way, and counts no time in any minimum but the start. A hop's end may fall further. A single hop may be undone, so these aren't the activation energies of diffusion. Climbing-image nudged elastic bands (NEBs) ran towards the likeliest neighbouring minima. A saddle was sought at each hump, and any that converged was relaxed down both sides, until saddles, or NEBs with no hump, joined the two ends, or a few rounds had run. The lowest hops found are given, with each sort of end in turn. Rates are from harmonic transition-state theory with quantum modes and no thermal expansion, times Skodje and Truhlar's tunnelling factor for a parabolic barrier. A prefactor is one saddle's rate divided by exp(−barrier/kT), so it includes the zero-point energy, which the barrier leaves out. Every method's rate has r²SCAN's prefactor, in which any other mode within 15 cm⁻¹ of zero counts as 15. The modes are the whole cell's, at the lower cutoff. Structures and charges are r²SCAN's. A way that was still unjoined after a few rounds of NEBs was dropped, unless those put it under every joined hop, in which case more were run. In, Ga and Zn count as bonded to O, F or N within 2.65, 2.35 and 2.5 Å, and to Cl within 0.35 more. Two anions are bonded within 2.1 Å, or 2.3 with Cl. A metal's count of O leaves out an added O₂. Its bond to O is broken or made if it passes that length by 0.15 Å on both sides.", "film's_making": "The film is modelled by 8 cubic, periodic and stoichiometric cells of 168 atoms, with no surface and no hydrogen of their own. A learned potential cooled each from a melt, at 10 K/ps from 1,900 to 700 K, at no pressure. r²SCAN relaxed the cells to zero pressure, though a cube keeps a shear stress of about 1 GPa, and aged them: it put a vacancy (neutral, and +2) or a proton at each O, or a hydride beside each metal atom, relaxed, undid that and relaxed again, and kept any form that was over 0.04 eV lower with no O–O or metal–metal bond. A wider search can still find lower ones. A sputtered or ALD film isn't made so, and its structure may differ.", "known_errors": "At 14 sites of seven such defects in two compositions, r²SCAN's search was repeated with about twice the starts and paths. Two, of F and Cl in an O's place, found lower starts and hadn't ended. Of the others' 14 lowest barriers, eight stayed within 0.05 eV, and six fell, by 3 to 23%, so a lower hop is often missed. Converged again in cells four times as large, in r²SCAN at the lower cutoff, 13 barriers moved by 0.06 eV (root mean square; 4% of their mean), and one of them by about 20%. Another, which moves 26 atoms, didn't converge there. At the same structures, 94 r²SCAN barriers, none of them O₂'s, differed in VASP by 0.05 eV (root mean square; 4% of their mean), and the oxide ion's by 9%. Against the RPA at the same structures, 131 barriers of F, Cl, N₂ and the oxide ion differed by 8% in r²SCAN, 4% in HSE06, 5% in DD-PBE0 and 14% in HISS (root mean squares, over their mean of 1.3 eV). These defects' prefactors weren't tested, and nor was the harmonic approximation.", "lab_check": "We know of no measured barrier or rate that is surely this defect's, so these values are unchecked.", "cell": {"atoms": "Ga48 Zn24 O96", "side_Å": 12.8, "film's_density_g/cm³": 5.08}, "site": "cell 4, site 104, an O that was chosen at random, apart from its cell's others", "charges": [{"charge": "−1", "start": {"it_is": "a fluoride ion", "its_anions": [{"atom": "F", "its_metals_(and_how_many_O_each_has)": "Ga at 1.84 Å (3 O)", "Bader_charge_e": -0.8}]}, "search": "21 relaxations at neighbouring places, 30 NEBs and 32 saddles, some of which may be the same", "hops": [{"hop": "F moves to another place", "its_move_Å": 3.11, "its_metals": {"kept": "none", "lost": "Ga", "gained": "Ga2Zn"}, "saddles_on_the_way": 2, "film's_change": {"furthest_move": "F by 3.11 Å", "move_over_0.5_Å": "1 F, 1 Ga, 1 O and 1 Zn", "bonds_broken": "1 Zn–O", "bonds_made": "1 Ga–O"}, "saddle": {"its_unstable_mode_moves_most": "F", "its_anions": [{"atom": "F", "its_metals_(and_how_many_O_each_has)": "Ga at 2.01 Å (4 O), Ga at 2.02 Å (4 O), Zn at 2.49 Å (3 O)", "Bader_charge_e": -0.8}], "atoms_within_3.5_Å_of_the_moving_F_xyz": "F 0.00 0.00 0.00; Ga 0.71 -0.19 1.87; Ga -0.88 1.80 0.26; O 0.30 -2.04 1.26; O -1.30 1.45 -1.51; O -0.02 1.52 1.94; Zn -1.32 -2.09 0.31; O 2.58 -0.05 1.81; Zn -2.55 0.10 -1.89; O -2.94 -1.38 -0.50; Zn 1.91 -2.81 0.27; O -2.80 1.88 0.68", "imaginary_wavenumber_cm⁻¹": 81}, "end": {"it_is": "a fluoride ion", "its_anions": [{"atom": "F", "its_metals_(and_how_many_O_each_has)": "Zn at 2.03 Å (4 O), Ga at 2.05 Å (4 O), Ga at 2.11 Å (4 O)", "Bader_charge_e": -0.8}]}, "end_over_the_start_eV": {"r²SCAN": 0.2, "HSE06": 0.24, "DD-PBE0": 0.21, "HISS": 0.21, "HSE06, relaxed": 0.24}, "barrier_eV": {"r²SCAN": 0.61, "HSE06": 0.64, "DD-PBE0": 0.62, "HISS": 0.61, "HSE06, relaxed": 0.63}, "barrier's_range_across_methods": {"eV": 0.03, "percent_of_their_mean": 5}, "zero-point_change_eV": 0.04, "rates": {"100 °C": {"prefactor_THz": 0.31, "log10_of_the_rate_per_second": {"r²SCAN": 3.3, "HSE06": 2.9, "DD-PBE0": 3.1, "HISS": 3.3, "HSE06, relaxed": 3.0}, "range_in_decades": 0.4}, "250 °C": {"prefactor_THz": 0.38, "log10_of_the_rate_per_second": {"r²SCAN": 5.7, "HSE06": 5.4, "DD-PBE0": 5.6, "HISS": 5.7, "HSE06, relaxed": 5.5}, "range_in_decades": 0.3}, "400 °C": {"prefactor_THz": 0.41, "log10_of_the_rate_per_second": {"r²SCAN": 7.1, "HSE06": 6.8, "DD-PBE0": 6.9, "HISS": 7.1, "HSE06, relaxed": 6.9}, "range_in_decades": 0.2}}}, {"hop": "F moves to another place", "its_move_Å": 3.71, "its_metals": {"kept": "none", "lost": "Ga", "gained": "GaZn"}, "saddles_on_the_way": 3, "film's_change": {"furthest_move": "F by 3.71 Å", "move_over_0.5_Å": "1 F, 1 Ga, 2 O and 1 Zn", "bonds_broken": "1 Zn–O", "bonds_made": "1 Ga–O and 1 Zn–O"}, "saddle": {"its_unstable_mode_moves_most": "F", "its_anions": [{"atom": "F", "its_metals_(and_how_many_O_each_has)": "Zn at 2.05 Å (4 O), Ga at 2.27 Å (4 O), Zn at 2.47 Å (4 O)", "Bader_charge_e": -0.81}], "atoms_within_3.5_Å_of_the_moving_F_xyz": "F 0.00 0.00 0.00; Zn -0.82 -1.87 -0.23; Ga 0.85 -0.62 2.02; O -0.34 0.83 2.26; Zn 0.15 2.29 0.91; O 0.34 -2.24 1.31; O 1.51 0.75 -2.06; Ga -2.06 0.45 1.66; O -0.34 -1.89 -2.08; O -2.56 -1.12 0.70; Ga 0.53 -0.54 -2.92; O -0.25 3.06 -0.99; O 2.68 -0.27 1.84; O 2.03 2.60 0.67; Ga 1.12 2.51 -2.07", "imaginary_wavenumber_cm⁻¹": 106}, "end": {"it_is": "a fluoride ion", "its_anions": [{"atom": "F", "its_metals_(and_how_many_O_each_has)": "Ga at 1.90 Å (4 O), Zn at 2.19 Å (4 O)", "Bader_charge_e": -0.8}]}, "end_over_the_start_eV": {"r²SCAN": 0.46, "HSE06": 0.53, "DD-PBE0": 0.52, "HISS": 0.58, "HSE06, relaxed": 0.52}, "barrier_eV": {"r²SCAN": 0.75, "HSE06": 0.84, "DD-PBE0": 0.88, "HISS": 0.97, "HSE06, relaxed": 0.84}, "barrier's_range_across_methods": {"eV": 0.21, "percent_of_their_mean": 25}, "zero-point_change_eV": -0.03, "other_saddles_that_slow_it": [{"over_r²SCAN's_highest_eV": {"r²SCAN": -0.02, "HSE06": -0.05, "DD-PBE0": -0.08, "HISS": -0.13}, "imaginary_wavenumber_cm⁻¹": 75, "zero-point_change_eV": 0.0, "prefactor_THz": {"100 °C": 2.8, "250 °C": 3.0, "400 °C": 3.0}}], "rates": {"100 °C": {"prefactor_THz": 8.2, "log10_of_the_rate_per_second": {"r²SCAN": 2.3, "HSE06": 1.4, "DD-PBE0": 1.0, "HISS": -0.2, "HSE06, relaxed": 1.3}, "range_in_decades": 2.5}, "250 °C": {"prefactor_THz": 7.2, "log10_of_the_rate_per_second": {"r²SCAN": 5.2, "HSE06": 4.5, "DD-PBE0": 4.3, "HISS": 3.5, "HSE06, relaxed": 4.5}, "range_in_decades": 1.7}, "400 °C": {"prefactor_THz": 6.8, "log10_of_the_rate_per_second": {"r²SCAN": 6.8, "HSE06": 6.3, "DD-PBE0": 6.1, "HISS": 5.5, "HSE06, relaxed": 6.2}, "range_in_decades": 1.3}}, "notes": ["Its rates count the other saddle given too, while the barrier and the prefactor beside them are those of r²SCAN's highest alone. A height over it is from single points at both saddles, as the search left them, with spin tested only at a narrow gap. Relaxed HSE06 takes HSE06's."]}], "barriers_of_the_other_hops_that_were_found,_in_r²SCAN_at_the_lower_cutoff_eV": [0.83, 0.86, 0.94, 1.1, 1.21], "notes": ["r²SCAN's search also met a minimum 0.66 eV under the start, with the defect 3.2 Å away and 4 of the atoms moved by over 0.5 Å."]}], "note_on_the_runs": "A run of rough relaxations has up to four, with the time of all and the steps of the longest.", "run_times": ["rough r²SCAN relaxations of a search, in our DFT code, 6 runs (169 atoms): 132 to 605 s each on 4 vCPUs (AMD EPYC).", "rough r²SCAN bands, with their saddles and descents, in our DFT code, 30 runs (169 atoms): 209 to 6,729 s each on 4 vCPUs (AMD EPYC, AMD EPYC 9755, Intel Xeon).", "r²SCAN saddle search and single point, in our DFT code, 2 runs (169 atoms): 317 to 324 s each on 8 vCPUs (AMD EPYC 9755, Intel Xeon).", "single points in HSE06, DD-PBE0, HISS, with the search for lower states, in our DFT code, 4 runs (169 atoms): 37 to 38 s each on one H100.", "HSE06 saddle search and single point, in our DFT code, 2 runs (169 atoms): 26 to 34 s each on one H100.", "r²SCAN relaxation and single point, in our DFT code, 2 runs (169 atoms): 226 to 266 s each on 8 vCPUs (AMD EPYC 9755, Intel Xeon 6975P-C).", "HSE06 relaxation and single point, in our DFT code, 2 runs (169 atoms): 21 to 22 s each on one H100.", "the whole cell's rough r²SCAN force constants, by finite differences, in our DFT code, 4 runs (169 atoms): 198 to 203 s each on one H100.", "single points in r²SCAN, HSE06, DD-PBE0, HISS, with the search for lower states, in our DFT code, 2 runs (169 atoms): 45 s each on one H100."]}